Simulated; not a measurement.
{"subject": "Diffusion of the Al interstitial along the (101)[010] symmetric tilt boundary of CuAl2 (θ phase)", "series": ["Interstitials diffusing along the (101)[010] symmetric tilt boundary of CuAl2 (θ phase), in which the moving element changes", "Diffusion of the Al interstitial along grain boundaries of CuAl2 (θ phase), in which the boundary changes"], "method": "Plane-wave PAW r²SCAN, at a cutoff of 450 eV, with no spin–orbit coupling, zero-point energy, tunnelling or entropy. The periodic cell has 168 sites and one defect, 9.8 Å from its images. Its size is fixed, as are the atoms at its second boundary, 13.3 Å away. The perfect crystal's cell has 96 sites, and meshes that are about as dense. A learned potential proposed the defect's forms and the hops between them, some of several atoms at once, within about 4.5 Å of the boundary. An optimiser of ours then relaxed on r²SCAN's forces the forms that might be lowest, and the forms and saddles of the lowest routes, aiming at 0.03 eV/Å, on 4 k-points and with a Gaussian smearing of 0.25 eV. Those runs had no spin. Each relaxed hop was traced from end to end, in steps that move no atom by more than about 1 Å, so a short one may have no points but its ends and its top. No frequencies were calculated. Each energy is a single point on 23 k-points, with a search for lower electronic states, extrapolated from a smearing of 0.15 eV. There the program solves a few k-points and interpolates to the rest, and the search's trials take a coarser mesh. The other methods are such single points on r²SCAN's deciding structures, on 23 k-points, scaled to their own volume of CuAl2: PBEsol (360 eV, lengths × 1.0011) and RPBE (360 eV, lengths × 1.0199). Lengths, charges and moments are r²SCAN's. A route is a chain of hops that carries the defect on without end, at least partly along the named direction, and its migration barrier is its highest point over that defect's lowest form. Forms with Al on the other element's site, beside an extra atom of that, were sought too, and a barrier counts from one if it's lowest. Hops to them weren't sought systematically, though any that turned up count, and that atom wasn't followed away. The clean boundary has the crystal's composition, and a strongly bound defect may mean that a real one doesn't. Each migration barrier counts from the lowest state in its own cell, so where the boundary binds the mover it can have a higher one than the crystal and still carry more.", "known_errors": "In random cases without a gap, a second search, twice as hard and on another potential, changed the easiest direction's value by 0.03 eV on average (2% of the mean value), and by over 0.1 eV in 4 of 32, and the other direction's by 0.02 eV on average (1% of the mean value), and by over 0.1 eV in 3 of 32. In tests, mostly of metals' grain boundaries, a new search in a cell of about twice the area changed the easiest direction's value by 0.15 eV on average (8% of the mean value), and by over 0.1 eV in 7 of 12, and the other direction's by 0.13 eV on average (6% of the mean value), and by over 0.1 eV in 3 of 11. One ordered boundary or interface at 0 K isn't a real one, which is more disordered and has many routes.", "lab_check": "Too few measurements could be compared to pass or fail our migration barriers in conducting compounds. The mean error of r²SCAN was 1.56 eV for 3 loosely measured activation energies of guests in films of TiN (205% of their size, with all of ours too high). Such measurements disagree widely, and a film may have open gaps between its grains.", "clean_boundary": {"method": "r²SCAN", "crystal": "θ phase", "disorientation_deg": 77.37, "energy_J_m2": 0.232, "excess_volume_A": 0.16, "work_of_separation_J_m2": 2.21, "roomiest_hole_radius_A": 1.97, "roomiest_hole_radius_in_the_bulk_A": 1.85, "repeat_in_coincidence_cells": 1, "found_by": "A search of 2,770 trials on interatomic potentials, ranked by the learned PET-MAD, varied the grains' slide, the boundary's number of atoms and its repeat, at the crystal's composition. r²SCAN relaxed the lowest candidates, and this is the lowest of those that ended soundly, or the simplest that ties with it. Another form lies within 3% of its energy."}, "doubts": ["Some of these results are doubtful; see the notes after them."], "in_the_perfect_crystal": [{"defect": "the Al interstitial", "searched": {"PET-MAD": {"starts": 116, "forms": 3, "paths": 292}, "r²SCAN": {"forms": 4, "paths": 1, "further_tops_looked_at": 4}}, "forms": [{"form": "A", "antisites": ["Al on Cu"], "atoms_between_sites": ["Cu"], "Al_atom_farthest_off_a_site": {"neighbours_A": {"Cu": [2.37, 2.39, 2.44], "Al": [2.65, 2.68, 2.69, 2.7, 2.71, 2.71, 2.74, 2.85]}, "next_atom_beyond_those_A": 4.1, "Voronoi_volume_A3": 13.2, "from_the_nearest_Al_site_A": 2.45}, "host_atoms_well_off_their_sites": 2, "over_the_lowest_form_eV": {"r²SCAN": 0.0}}, {"form": "B", "antisites": ["Al on Cu"], "atoms_between_sites": ["Cu"], "Al_atom_farthest_off_a_site": {"neighbours_A": {"Cu": [2.37, 2.4], "Al": [2.59, 2.64, 2.66, 2.66, 2.66, 2.68, 2.69, 2.69]}, "next_atom_beyond_those_A": 3.66, "Voronoi_volume_A3": 13.4, "from_the_nearest_Al_site_A": 2.54}, "host_atoms_well_off_their_sites": 2, "over_the_lowest_form_eV": {"r²SCAN": 0.32}}, {"form": "C", "antisites": ["Al on Cu"], "atoms_between_sites": ["Cu"], "Al_atom_farthest_off_a_site": {"neighbours_A": {"Cu": [2.37, 2.38], "Al": [2.65, 2.65, 2.66, 2.66, 2.67, 2.67, 2.68, 2.68]}, "next_atom_beyond_those_A": 4.15, "Voronoi_volume_A3": 13.3, "from_the_nearest_Al_site_A": 2.53}, "host_atoms_well_off_their_sites": 2, "over_the_lowest_form_eV": {"r²SCAN": 0.34}}, {"form": "D", "atoms_between_sites": ["Al", "Al", "Al"], "Al_atom_farthest_off_a_site": {"neighbours_A": {"Al": [2.42, 2.42, 2.47, 2.65, 2.65], "Cu": [2.63, 2.63, 2.63, 2.63]}, "next_atom_beyond_those_A": 3.32, "Voronoi_volume_A3": 14.3, "from_the_nearest_Al_site_A": 1.67}, "host_atoms_well_off_their_sites": 1, "over_the_lowest_form_eV": {"r²SCAN": 0.69}}], "main_hops": [{"hop": 1, "between_forms": ["D", "D"], "atoms_that_move_A": [["Al", 1.26], ["Al", 1.12]], "Al_at_the_top": {"neighbours_A": {"Al": [2.44, 2.46, 2.66, 2.71, 2.71], "Cu": [2.66, 2.66]}, "next_atom_beyond_those_A": 3.01, "Voronoi_volume_A3": 15.6}, "top_over_its_two_ends_eV": {"r²SCAN": [0.2, 0.2]}, "top_over_the_lowest_form_eV": {"r²SCAN": 0.89}}], "lowest_route_in_any_direction": {"hops_in_a_repeat": 2, "repeat_A": 6.0, "highest_hop": 1, "migration_barrier_eV": {"r²SCAN": 0.89, "PBEsol": 0.87, "RPBE": 0.72}}}], "at_the_boundary": [{"defect": "the Al interstitial", "searched": {"PET-MAD": {"starts": 224, "forms": 5, "paths": 113}, "r²SCAN": {"forms": 7, "paths": 2, "further_tops_looked_at": 10}}, "forms": [{"form": "A", "antisites": ["Al on Cu"], "atoms_between_sites": ["Al", "Cu"], "Al_atom_farthest_off_a_site": {"height_A": 0.02, "neighbours_A": {"Cu": [2.43, 2.47, 2.97], "Al": [2.59, 2.67, 2.72, 2.75, 2.76, 2.78, 2.79, 2.82]}, "next_atom_beyond_those_A": 4.21, "Voronoi_volume_A3": 14.5, "from_the_nearest_Al_site_A": 2.38}, "host_atoms_well_off_their_sites": 3, "over_the_lowest_form_eV": {"r²SCAN": 0.0}}, {"form": "B", "atoms_between_sites": ["Al", "Al"], "Al_atom_farthest_off_a_site": {"height_A": 1.23, "neighbours_A": {"Cu": [2.43, 2.59, 2.82], "Al": [2.46, 2.54, 2.65, 2.69, 2.86, 2.89, 2.94]}, "next_atom_beyond_those_A": 3.21, "Voronoi_volume_A3": 14.6, "from_the_nearest_Al_site_A": 1.27}, "host_atoms_well_off_their_sites": 2, "over_the_lowest_form_eV": {"r²SCAN": 0.04}}, {"form": "C", "atoms_between_sites": ["Al", "Al"], "Al_atom_farthest_off_a_site": {"height_A": 1.23, "neighbours_A": {"Cu": [2.42, 2.59, 2.82], "Al": [2.46, 2.54, 2.65, 2.69, 2.86, 2.89, 2.93]}, "next_atom_beyond_those_A": 3.23, "Voronoi_volume_A3": 14.6, "from_the_nearest_Al_site_A": 1.27}, "host_atoms_well_off_their_sites": 2, "over_the_lowest_form_eV": {"r²SCAN": 0.04}}, {"form": "D", "antisites": ["Al on Cu"], "atoms_between_sites": ["Al", "Al", "Cu"], "Al_atom_farthest_off_a_site": {"height_A": 0.0, "neighbours_A": {"Cu": [2.42, 2.47, 2.47], "Al": [2.59, 2.59, 2.73, 2.73, 2.74, 2.75, 2.76, 2.79]}, "next_atom_beyond_those_A": 4.18, "Voronoi_volume_A3": 13.5, "from_the_nearest_Al_site_A": 2.4}, "host_atoms_well_off_their_sites": 3, "over_the_lowest_form_eV": {"r²SCAN": 0.14}}, {"form": "E", "antisites": ["Al on Cu"], "atoms_between_sites": ["Al", "Cu"], "Al_atom_farthest_off_a_site": {"height_A": 1.87, "neighbours_A": {"Cu": [2.43, 2.44, 2.48], "Al": [2.59, 2.64, 2.71, 2.72, 2.73, 2.76, 2.78]}, "next_atom_beyond_those_A": 3.29, "Voronoi_volume_A3": 13.8, "from_the_nearest_Al_site_A": 2.38}, "host_atoms_well_off_their_sites": 3, "over_the_lowest_form_eV": {"r²SCAN": 0.26}}, {"form": "F", "antisites": ["Al on Cu"], "atoms_between_sites": ["Al", "Al", "Cu"], "Al_atom_farthest_off_a_site": {"height_A": 1.83, "neighbours_A": {"Cu": [2.43, 2.47, 2.6], "Al": [2.6, 2.65, 2.67, 2.67, 2.72, 2.72, 2.77, 2.88]}, "next_atom_beyond_those_A": 3.7, "Voronoi_volume_A3": 13.8, "from_the_nearest_Al_site_A": 2.3}, "host_atoms_well_off_their_sites": 3, "over_the_lowest_form_eV": {"r²SCAN": 0.29}}, {"form": "G", "atoms_between_sites": ["Al", "Al", "Al", "Al", "Al", "Al"], "Al_atom_farthest_off_a_site": {"height_A": 0.0, "neighbours_A": {"Cu": [2.48, 2.52, 2.69, 2.7], "Al": [2.54, 2.56, 2.6, 2.6, 2.87, 2.93, 2.94]}, "next_atom_beyond_those_A": 3.97, "Voronoi_volume_A3": 14.5, "from_the_nearest_Al_site_A": 1.45}, "host_atoms_well_off_their_sites": 3, "over_the_lowest_form_eV": {"r²SCAN": 0.32}}], "main_hops": [{"hop": 1, "between_forms": ["C", "B"], "atoms_that_move_A": [["Al", 2.43], ["Al", 2.18], ["Al", 1.24], ["Al", 1.24]], "Al_at_the_top": {"height_A": 1.52, "neighbours_A": {"Cu": [2.36, 2.39, 2.79, 2.95], "Al": [2.51, 2.52, 2.56, 2.6]}, "next_atom_beyond_those_A": 3.13, "Voronoi_volume_A3": 14.5}, "top_over_its_two_ends_eV": {"r²SCAN": [0.52, 0.52]}, "top_over_the_lowest_form_eV": {"r²SCAN": 0.56}}], "lowest_route_along_[010]": {"hops_in_a_repeat": 2, "repeat_A": {"[010]": 3.0, "[-101]": 3.84}, "highest_hop": 1, "migration_barrier_eV": {"r²SCAN": 0.56, "PBEsol": 0.54, "RPBE": 0.47}}, "lowest_route_along_[-101]": {"hops_in_a_repeat": 2, "repeat_A": {"[010]": 3.0, "[-101]": 3.84}, "highest_hop": 1, "migration_barrier_eV": {"r²SCAN": 0.56, "PBEsol": 0.54, "RPBE": 0.47}}}], "result": {"in the perfect crystal": {"migration_barrier_eV": {"r²SCAN": 0.89, "PBEsol": 0.87, "RPBE": 0.72}}, "along [010]": {"migration_barrier_eV": {"r²SCAN": 0.56, "PBEsol": 0.54, "RPBE": 0.47}}, "along [-101]": {"migration_barrier_eV": {"r²SCAN": 0.56, "PBEsol": 0.54, "RPBE": 0.47}}, "segregation_energy_eV_negative_if_bound": {"r²SCAN": -0.77, "PBEsol": -0.71, "RPBE": -0.65}, "easiest_top_over_the_lowest_state_in_the_perfect_crystal_eV": {"r²SCAN": -0.21, "PBEsol": -0.17, "RPBE": -0.18}, "easiest_direction_less_the_perfect_crystal_eV": {"r²SCAN": -0.33, "PBEsol": -0.33, "RPBE": -0.25}, "agreement": "The methods agree on the sign. In r²SCAN, PBEsol and RPBE the migration barrier is lower along the boundary. They span 0.08 eV, or 24% of the largest.", "with_the_segregation_energy_counted": {"about": "That difference plus the segregation energy is the change in the activation energy of the flux that this defect carries, while it's dilute and in equilibrium with the perfect crystal. A strongly bound one soon fills its sites, and then gains less. Another defect may carry more.", "easiest_direction_less_the_perfect_crystal_eV": {"r²SCAN": -1.1, "PBEsol": -1.04, "RPBE": -0.9}, "agreement": "The methods agree on the sign. In r²SCAN, PBEsol and RPBE that flux has a lower activation energy along the boundary. They span 0.20 eV, or 18% of the largest."}, "log10_rates": {"about": "The common logarithm of (kT/h) exp(−E/kT), per second, with that migration barrier as E. The prefactor is assumed, and entropies and correlation are left out, so it may be off by a few powers of ten. It's for a defect that is already there.", "at_100_C": {"easiest direction": {"r²SCAN": 5.3, "PBEsol": 5.6, "RPBE": 6.5, "spread": 1.2}, "perfect crystal": {"r²SCAN": 0.9, "PBEsol": 1.1, "RPBE": 3.2, "spread": 2.3}}, "at_400_C": {"easiest direction": {"r²SCAN": 9.0, "PBEsol": 9.1, "RPBE": 9.6, "spread": 0.6}, "perfect crystal": {"r²SCAN": 6.5, "PBEsol": 6.6, "RPBE": 7.8, "spread": 1.3}}}}, "structures": {"of": "the Al interstitial, at the boundary, relaxed in r²SCAN", "cell_A": [[9.0021, -3.8423, 0.0], [6.0014, 7.6847, 0.0], [0.0, 0.0, 26.5595]], "boundary_at_z_A": 13.28, "symbols": "Cu Cu Cu Cu Cu Cu Cu Cu Cu Cu Cu Cu Al Al Al Al Al Al Al Al Al Al Al Al Al Al Al Al Cu Cu Cu Cu Cu Cu Cu Cu Cu Cu Cu Cu Cu Cu Cu Cu Cu Cu Cu Cu Cu Cu Cu Cu Cu Cu Cu Cu Cu Cu Cu Cu Cu Cu Cu Cu Cu Cu Cu Cu Cu Cu Cu Cu Al Al Al Al Al Al Al Al Al Al Al Al Al Al Al Al Al Al Al Al Al Al Al Al Al Al Al Al Al Al Al Al Al Al Al Al Al Al Al Al Al Al Al Al Al Al Al Al Al Al Al Al Al Al Al Al Al Al Al Al Al Al Al Al Al Al Al Al Al Al Al Al Al Al Al Al Al Al Al Al Al Al Al Al Al Al Al Al Al Al Al Al Al Al Al Al Al", "lowest_form_A": [[0.04, 6.2, 0.0], [-0.03, 0.06, 1.96], [-0.03, 0.06, 24.6], [6.04, 6.2, 0.0], [5.97, 0.06, 1.96], [5.97, 0.06, 24.6], [3.04, 10.04, 0.0], [2.97, 3.9, 1.96], [2.97, 3.9, 24.6], [9.04, 10.04, 0.0], [8.97, 3.9, 1.96], [8.97, 3.9, 24.6], [1.08, 3.94, 0.0], [-2.0, 4.81, 0.0], [-0.94, 2.45, 1.57], [-0.94, 2.45, 24.99], [7.08, 3.94, 0.0], [4.01, 4.81, 0.0], [5.07, 2.45, 1.57], [5.07, 2.45, 24.99], [4.08, 7.78, 0.0], [1.0, 8.65, 0.0], [2.07, 6.29, 1.57], [2.07, 6.29, 24.99], [10.08, 7.78, 0.0], [7.01, 8.65, 0.0], [8.07, 6.29, 1.57], [8.07, 6.29, 24.99], [-0.0, 1.59, 3.81], [0.01, 3.09, 5.69], [0.02, 4.59, 7.57], [0.03, 6.08, 9.47], [0.06, 7.64, 11.32], [5.91, 7.63, 11.28], [0.05, 7.63, 15.25], [0.02, 6.08, 17.11], [0.01, 4.59, 19.0], [0.01, 3.09, 20.88], [-0.0, 1.59, 22.76], [6.01, 1.59, 3.8], [6.02, 3.08, 5.67], [6.01, 4.59, 7.53], [5.98, 6.09, 9.4], [8.33, 7.63, 11.99], [6.0, 1.54, 13.28], [5.93, 7.64, 15.29], [5.99, 6.09, 17.16], [6.01, 4.58, 19.03], [6.01, 3.08, 20.89], [6.0, 1.59, 22.76], [3.0, 5.44, 3.8], [3.0, 6.94, 5.68], [3.0, 8.44, 7.56], [3.0, 9.96, 9.44], [3.1, 11.46, 11.33], [2.94, 5.3, 13.29], [3.07, 11.46, 15.24], [3.0, 9.96, 17.13], [3.0, 8.44, 19.0], [3.0, 6.93, 20.88], [3.0, 5.43, 22.76], [9.01, 5.43, 3.8], [9.01, 6.92, 5.67], [9.02, 8.44, 7.52], [9.05, 9.96, 9.38], [9.04, 11.49, 11.3], [8.91, 5.38, 13.3], [9.03, 11.5, 15.27], [9.03, 9.95, 17.18], [9.02, 8.44, 19.04], [9.01, 6.92, 20.89], [9.0, 5.43, 22.76], [-0.9, 5.43, 2.36], [0.96, 3.93, 3.49], [-2.04, 3.09, 4.17], [-0.95, 5.43, 5.36], [2.05, 4.6, 6.03], [-2.03, 3.1, 7.22], [0.97, 2.24, 7.88], [2.06, 4.6, 9.09], [-0.92, 3.74, 9.77], [1.01, 2.23, 10.84], [0.91, 5.19, 11.74], [2.28, 2.66, 13.28], [0.9, 5.18, 14.83], [0.98, 2.26, 15.72], [-0.95, 3.75, 16.8], [2.05, 4.61, 17.49], [0.97, 2.24, 18.69], [-2.04, 3.1, 19.35], [2.04, 4.59, 20.54], [-0.95, 5.43, 21.21], [-2.04, 3.09, 22.39], [0.96, 3.92, 23.07], [-0.9, 5.43, 24.2], [5.1, 5.43, 2.36], [6.97, 3.92, 3.49], [3.96, 3.09, 4.16], [5.04, 5.43, 5.34], [8.06, 4.58, 6.02], [3.97, 3.1, 7.18], [6.99, 2.25, 7.89], [8.05, 4.57, 9.07], [5.07, 3.76, 9.73], [6.95, 2.26, 10.89], [6.99, 5.28, 11.6], [4.95, 3.75, 13.24], [8.01, 2.92, 13.28], [6.89, 5.13, 14.97], [6.95, 2.26, 15.67], [5.05, 3.76, 16.84], [8.05, 4.58, 17.51], [6.98, 2.25, 18.68], [3.97, 3.1, 19.38], [8.06, 4.57, 20.54], [5.04, 5.43, 21.22], [3.96, 3.08, 22.4], [6.96, 3.92, 23.08], [5.1, 5.43, 24.2], [2.1, 9.28, 2.36], [3.96, 7.77, 3.49], [0.96, 6.93, 4.17], [2.05, 9.28, 5.35], [5.04, 8.44, 6.03], [0.96, 6.93, 7.23], [3.96, 6.09, 7.87], [5.04, 8.46, 9.07], [2.04, 7.6, 9.74], [3.89, 6.1, 10.89], [3.76, 9.02, 11.7], [1.89, 7.58, 13.29], [5.1, 6.49, 13.28], [3.78, 9.02, 14.88], [3.88, 6.1, 15.67], [2.04, 7.59, 16.82], [5.04, 8.45, 17.5], [3.96, 6.09, 18.69], [0.96, 6.93, 19.34], [5.04, 8.44, 20.54], [2.05, 9.27, 21.22], [0.96, 6.93, 22.4], [3.96, 7.77, 23.07], [2.1, 9.27, 24.2], [8.1, 9.28, 2.36], [9.97, 7.77, 3.48], [6.96, 6.93, 4.16], [8.05, 9.28, 5.34], [11.06, 8.42, 6.0], [6.94, 6.92, 7.14], [9.96, 6.09, 7.89], [11.1, 8.44, 9.02], [8.0, 7.57, 9.59], [9.93, 6.08, 10.84], [10.19, 9.25, 11.52], [8.2, 7.58, 14.34], [10.81, 6.95, 13.27], [10.2, 9.29, 15.04], [9.95, 6.07, 15.72], [8.02, 7.57, 16.96], [11.08, 8.44, 17.54], [9.96, 6.08, 18.69], [6.94, 6.92, 19.41], [11.06, 8.42, 20.56], [8.04, 9.27, 21.23], [6.96, 6.92, 22.4], [9.96, 7.76, 23.08], [8.1, 9.27, 24.2], [0.04, 1.35, 13.26], [-1.13, 3.76, 13.31]], "top_of_the_easiest_route_A": [[0.04, 6.2, 0.0], [-0.03, 0.06, 1.96], [-0.03, 0.06, 24.6], [6.04, 6.2, 0.0], [5.97, 0.06, 1.96], [5.97, 0.06, 24.6], [3.04, 10.04, 0.0], [2.97, 3.9, 1.96], [2.97, 3.9, 24.6], [9.04, 10.04, 0.0], [8.97, 3.9, 1.96], [8.97, 3.9, 24.6], [1.08, 3.94, 0.0], [-2.0, 4.81, 0.0], [-0.94, 2.45, 1.57], [-0.94, 2.45, 24.99], [7.08, 3.94, 0.0], [4.01, 4.81, 0.0], [5.07, 2.45, 1.57], [5.07, 2.45, 24.99], [4.08, 7.78, 0.0], [1.0, 8.65, 0.0], [2.07, 6.29, 1.57], [2.07, 6.29, 24.99], [10.08, 7.78, 0.0], [7.01, 8.65, 0.0], [8.07, 6.29, 1.57], [8.07, 6.29, 24.99], [0.01, 1.59, 3.8], [0.02, 3.09, 5.68], [0.04, 4.58, 7.55], [0.12, 6.12, 9.39], [0.06, 7.62, 11.33], [-0.04, 1.49, 13.31], [0.07, 7.61, 15.26], [-0.01, 6.09, 17.13], [-0.01, 4.59, 19.02], [-0.01, 3.09, 20.89], [-0.01, 1.59, 22.76], [6.01, 1.59, 3.8], [6.02, 3.08, 5.67], [6.05, 4.62, 7.51], [6.02, 6.1, 9.46], [6.11, 7.6, 11.37], [5.97, 1.46, 13.48], [5.96, 7.65, 15.33], [5.99, 6.1, 17.17], [6.0, 4.59, 19.03], [6.0, 3.08, 20.89], [5.99, 1.59, 22.76], [3.01, 5.44, 3.8], [3.03, 6.94, 5.69], [3.04, 8.46, 7.56], [3.04, 9.97, 9.48], [2.96, 11.64, 11.35], [3.01, 5.27, 13.29], [3.02, 11.43, 15.31], [2.99, 9.93, 17.15], [2.98, 8.43, 19.02], [3.0, 6.93, 20.89], [2.99, 5.43, 22.76], [9.02, 5.44, 3.8], [9.03, 6.93, 5.68], [9.04, 8.44, 7.54], [9.04, 9.9, 9.49], [8.88, 11.55, 11.24], [8.96, 5.34, 13.29], [8.97, 11.47, 15.32], [8.98, 9.94, 17.18], [8.98, 8.43, 19.03], [8.99, 6.92, 20.89], [8.99, 5.43, 22.76], [-0.9, 5.43, 2.36], [0.97, 3.93, 3.49], [-2.03, 3.09, 4.16], [-0.93, 5.43, 5.34], [2.06, 4.59, 6.01], [-2.01, 3.1, 7.23], [0.98, 2.23, 7.89], [2.09, 4.6, 9.02], [-0.95, 3.77, 9.75], [0.87, 2.26, 10.91], [0.9, 5.23, 11.73], [-1.08, 3.74, 13.34], [2.14, 2.76, 13.28], [0.94, 5.22, 14.87], [0.9, 2.27, 15.65], [-0.96, 3.74, 16.83], [2.03, 4.6, 17.52], [0.94, 2.25, 18.69], [-2.05, 3.09, 19.36], [2.03, 4.59, 20.55], [-0.96, 5.43, 21.22], [-2.05, 3.08, 22.4], [0.96, 3.92, 23.08], [-0.9, 5.43, 24.2], [5.11, 5.43, 2.36], [6.97, 3.93, 3.49], [3.97, 3.09, 4.16], [5.06, 5.44, 5.33], [8.08, 4.58, 6.01], [3.96, 3.08, 7.16], [7.01, 2.25, 7.83], [8.08, 4.61, 9.06], [4.99, 3.88, 9.56], [7.12, 2.29, 10.68], [6.89, 5.15, 11.72], [4.88, 2.65, 11.76], [8.0, 2.86, 13.29], [7.07, 5.31, 15.01], [6.92, 2.25, 15.72], [5.01, 3.76, 16.88], [8.05, 4.59, 17.51], [6.96, 2.24, 18.69], [3.94, 3.09, 19.39], [8.04, 4.58, 20.55], [5.04, 5.43, 21.22], [3.95, 3.08, 22.4], [6.96, 3.92, 23.08], [5.1, 5.43, 24.2], [2.11, 9.27, 2.36], [3.97, 7.77, 3.49], [0.97, 6.94, 4.17], [2.06, 9.28, 5.35], [5.06, 8.45, 6.02], [1.0, 6.95, 7.2], [4.01, 6.12, 7.88], [5.07, 8.45, 9.13], [2.12, 7.6, 9.75], [3.93, 6.12, 10.94], [3.98, 9.11, 11.7], [1.94, 7.56, 13.32], [5.02, 6.7, 13.32], [3.92, 9.06, 14.91], [3.89, 6.1, 15.7], [2.03, 7.6, 16.83], [5.03, 8.45, 17.53], [3.95, 6.09, 18.7], [0.95, 6.93, 19.36], [5.03, 8.43, 20.55], [2.04, 9.27, 21.22], [0.95, 6.93, 22.4], [3.96, 7.77, 23.08], [2.1, 9.27, 24.2], [8.1, 9.27, 2.36], [9.98, 7.77, 3.49], [6.98, 6.93, 4.15], [8.06, 9.27, 5.34], [11.08, 8.42, 6.02], [6.96, 6.94, 7.14], [10.01, 6.1, 7.88], [11.1, 8.47, 9.05], [8.01, 7.52, 9.59], [9.96, 5.98, 10.83], [9.28, 8.35, 11.66], [7.88, 7.56, 13.73], [11.08, 6.64, 13.29], [9.92, 9.03, 15.01], [9.91, 6.09, 15.67], [8.02, 7.61, 16.83], [11.04, 8.43, 17.54], [9.95, 6.08, 18.69], [6.95, 6.93, 19.38], [11.04, 8.42, 20.54], [8.03, 9.28, 21.23], [6.95, 6.92, 22.4], [9.96, 7.76, 23.08], [8.1, 9.27, 24.2], [5.11, 3.84, 14.05]]}, "notes_on_the_results": {"doubts": ["For the Al interstitial, at the boundary: its lowest form has an atom on another element's site, and might come apart.", "For the Al interstitial, in the perfect crystal: its lowest form has an atom on another element's site, and might come apart."]}, "run_times": ["search for forms and paths on the learned potential PET-MAD (169 atoms): 2,577 s on 16 vCPUs (AMD EPYC).", "r²SCAN relaxations of forms, paths and saddles in the DFT code, 14 runs (97 to 169 atoms): 55 to 1,326 s each on 8 vCPUs (AMD EPYC, Intel Xeon).", "search for forms and paths on the learned potential PET-MAD, 6 runs (97 to 169 atoms): 2 to 1,956 s each on 8 vCPUs (AMD EPYC, Intel Xeon).", "r²SCAN single point, with a search for lower electronic states, in the DFT code, 9 runs (168 to 169 atoms): 27 to 40 s each on one H200.", "PBEsol stresses of the perfect crystal, for its lattice, in the DFT code (6 atoms): 51 s on 16 vCPUs (AMD EPYC).", "PBEsol single point, with a search for lower electronic states, in the DFT code, 4 runs (168 to 169 atoms): 17 to 20 s each on one H200.", "RPBE stresses of the perfect crystal, for its lattice, in the DFT code (6 atoms): 49 s on 16 vCPUs (AMD EPYC).", "RPBE single point, with a search for lower electronic states, in the DFT code, 4 runs (168 to 169 atoms): 18 to 27 s each on one H200.", "r²SCAN single point, with a search for lower electronic states, in the DFT code, 6 runs (96 to 97 atoms): 247 to 545 s each on 8 vCPUs (AMD EPYC, Intel Xeon).", "PBEsol single point, with a search for lower electronic states, in the DFT code, 3 runs (96 to 97 atoms): 120 to 223 s each on 8 vCPUs (AMD EPYC, Intel Xeon).", "RPBE single point, with a search for lower electronic states, in the DFT code, 3 runs (96 to 97 atoms): 129 to 224 s each on 8 vCPUs (AMD EPYC)."]}